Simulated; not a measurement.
{"series": "Thermal ALD on CoAl(110) with AlH3(N(CH3)3)", "what_changes": "the metal's precursor", "about": "These values are gathered from the members' own records, and the series may have further members that aren't given here. A pair of members is compared in the methods that have both. The methods disagree on it if two put it in opposite orders, each by more than any stated margin, and it's otherwise too close to tell if one is within that margin. Signs are counted likewise. A percentage is null where the mean size is within the margin. Agreement between methods doesn't show that they're right.", "quantities": [{"quantity": "the lowest temperature at which the precursor by itself goes on depositing its metal, or a carbide, nitride, oxide or phosphide of it, in K", "methods_and_checks": ["Our own mean-field simulations of thermal ALD on one face of the film, every 25 °C from 50 to 650 °C, with rate constants from plane-wave DFT: rev-vdW-DF2's structures and vibrations, and each functional's single points. Doses are 10 Pa of the precursor for 2 s and 100 Pa of each co-reactant for 10 s. optB88-vdW is close kin to rev-vdW-DF2, and RPBE has no dispersion, which can give a molecule a false barrier to landing. The model has only the film's own surface and buries free carbon only where a quantity says so, so it can miss the decomposition that ends a real window. It assumes that by-products never return, so that an uphill cycle can run, that a dose of Si or B limits itself, and that just one layer of a compound film can react in a cycle, and mixes freely. It also assumes that H and a co-reactant's own species don't crowd the precursor's, though in DFT's layers they do. Many windows rest on that, so a note gives rev-vdW-DF2's value with shared crowding where it differs. Each cycle has its own list of steps, whose choice can change a carbon-bearing precursor's growth hundreds of times, and decide whether there is any. A full layer can jam, since a step's products need their whole size in it, which can give a false lack of growth. Growth can be very sensitive to those sizes: making one residue 7% smaller cut one cycle's a hundredfold, and giving fragments that differ only in H their own sizes, in place of one, moved some onsets by over 200 K, in several functionals alike. Growth counts as the film's where it's near its composition, the precursor doesn't go on depositing with its residues, and no one foreign solid stays favoured, with over one atom a nm² of its foreign elements on the face, through all the doses (in unlimited growth, the precursor's) of the last cycle, or of most of the last ones where they swing. One usually is after some dose, so a real film may be impure. Growth doesn't count as self-limited where a longer dose of the precursor, or of a co-reactant with Al or Zn, was found to raise the deposit steeply, to several layers. All four functionals put every checked deposition from a halide, a carbonyl or RuO4 too far uphill, by about half of its enthalpy's mean size, so a lack of growth, or etching, may be false even where they agree. This model missed our pass mark against published processes (70% of each outcome right, and temperatures within 50 K, better than guessing their median and 75% in order). So did an earlier version, whose cases guided its changes. It ran at its own doses, on flat faces, and is fitted to no case, but wasn't built blind to any. Growth counted, self-limited or not, at any temperature that the paper tried, unless one foreign solid stayed favoured. The figures are rev-vdW-DF2's. Its new cases are too few for a pass. Of 6 processes that grew the metal, it grew it in 3, but all of those are just old cases with one more dose. In 6 that grew an oxide or a nitride, it grew no metal, but nothing else either. For 7 precursors, its temperatures of decomposition were a mean 219 K from the published ones (42% of the absolute temperature; +162 K with its sign), or 120 K (23%; +40 K) if their carbon can become graphite, against 85 K for guessing their median. Many of the published ones are only upper bounds, and one is disputed. On the old cases, which are no test of the changes, it grew the metal in 19 of the 24 that did (RPBE in 4, and rev-vdW-DF2 in 2 if every adsorbate crowds every other), and wrongly in 3 of the 11 that didn't. It was off by 78 K (16%; +58 K) in 18 lowest reported temperatures of growth, against 47 K for guessing, and by 267 K (50%; +255 K) in 8 of decomposition, or 126 K (24%; +37 K) with graphite, against 86 K. Temperatures outside 50 to 650 °C count as those ends, and without graphite 9 of the 15 precursors didn't decompose below 650 °C. Most of the processes that grew the metal burn the ligands of Ru, Rh or Ir, and none confirms the model's growth from a chloride, or of a silicide or an aluminide. The model also missed our pass mark on published processes for Co, Cu, Ni, Pt, W and four nitrides, with no silicide or aluminide among them. They were listed beforehand, but the model was then changed after runs on closely related cycles, and a few weren't calculated. In rev-vdW-DF2 it grew the metal in 13 of 15 that did (7 if every adsorbate crowds every other, and 4 in RPBE), though two of those were only a Cu precursor's own decomposition. The count stayed at 13 until more of nitrogen's steps were added, which made it 14, but that came after these results had been seen, so the gain is no test. It grew the metal in just 2 of 12 more that had been set aside as poorer tests. It grew a conducting nitride in 2 of 10 that did, and only from 450 °C. Of 28 that gave an oxide, another nitride or nothing, it wrongly grew the conductor in 11 (4 with that crowding), and nothing in 14. With O₂ or O₃ as the only co-reactant, all 12 processes of Co, Cu, Ni and W really gave oxides, but it gave the metal in 7. It was off by a mean 122 K (23% of the absolute temperature; +89 K with its sign) in 11 lowest reported temperatures of growth, most of all on the nitrides, against 79 K for guessing their median. In 11 temperatures of decomposition, many only bounds and none on Cu or Ni, it was off by 264 K (51%; +264 K), or 135 K (26%; +84 K) with graphite, against 66 K. Those figures count as 650 °C the 2 that didn't grow below that, and the 7 that didn't decompose (1 with graphite)."], "members": [{"member": "Co(CH2CHCH2)(CO)3", "note": "No temperature can be given in RPBE. With shared crowding, 448 K. Any metal from the precursor by itself grows at this compound face's rates, though it would soon cover the face, so such growth may be false. The precursor's carbon has no sink in the model's main runs, so any that stays shuts the face, and limits the growth by assumption. A lack of deposition by the precursor alone, or a window's upper end, is therefore no sign that it's stable. In the other limit, if its carbon can also become graphite with no barrier, which may be too easy, the precursor alone first goes on depositing at 150 °C in rev-vdW-DF2. Only bare C atoms and chains become graphite, so any other fragments can jam the face, and delay that by over 100 K.", "rev-vdW-DF2": 423.0, "r²SCAN+rVV10": 498.0, "optB88-vdW": 398.0}, {"member": "Co(CO)3(NO)", "note": "No temperature can be given in rev-vdW-DF2, r²SCAN+rVV10 and optB88-vdW. Any metal from the precursor by itself grows at this compound face's rates, though it would soon cover the face, so such growth may be false. The precursor's carbon has no sink in the model's main runs, so any that stays shuts the face, and limits the growth by assumption. A lack of deposition by the precursor alone, or a window's upper end, is therefore no sign that it's stable. In the other limit, if its carbon can also become graphite with no barrier, which may be too easy, the precursor alone still stops up to 650 °C in rev-vdW-DF2. Other residues, or fragments that don't reach bare C, can still shut the face, so that is no sign of stability either. Near or below the simulated amounts of N* and O*, DFT's layers rebuild the face or react, so their saturation is unsure, and a real face may go on reacting.", "RPBE": 848.0}, {"member": "Co(EtCp)2", "note": "No temperature can be given in rev-vdW-DF2, r²SCAN+rVV10, optB88-vdW and RPBE. The precursor's carbon has no sink in the model's main runs, so any that stays shuts the face, and limits the growth by assumption. A lack of deposition by the precursor alone, or a window's upper end, is therefore no sign that it's stable. In the other limit, if its carbon can also become graphite with no barrier, which may be too easy, the precursor alone first goes on depositing at 550 °C in rev-vdW-DF2. Only bare C atoms and chains become graphite, so any other fragments can jam the face, and delay that by over 100 K."}, {"member": "Co(Me-amd)2", "note": "No temperature can be given in rev-vdW-DF2, r²SCAN+rVV10, optB88-vdW and RPBE. The precursor's carbon has no sink in the model's main runs, so any that stays shuts the face, and limits the growth by assumption. A lack of deposition by the precursor alone, or a window's upper end, is therefore no sign that it's stable. In the other limit, if its carbon can also become graphite with no barrier, which may be too easy, the precursor alone first goes on depositing at 150 °C in rev-vdW-DF2. Only bare C atoms and chains become graphite, so any other fragments can jam the face, and delay that by over 100 K. Each functional takes free Co(Me-amd)2 at its own lowest spin, with 1 unpaired electron in rev-vdW-DF2, but 3 in r²SCAN+rVV10. On the face they all began from rev-vdW-DF2's spin, so one that favours another may bind it too weakly, by up to several tenths of an eV."}, {"member": "Co(acac)2", "note": "No temperature can be given in rev-vdW-DF2, r²SCAN+rVV10, optB88-vdW and RPBE. The precursor's carbon has no sink in the model's main runs, so any that stays shuts the face, and limits the growth by assumption. A lack of deposition by the precursor alone, or a window's upper end, is therefore no sign that it's stable. In the other limit, if its carbon can also become graphite with no barrier, which may be too easy, the precursor alone first goes on depositing at 600 °C in rev-vdW-DF2. Only bare C atoms and chains become graphite, so any other fragments can jam the face, and delay that by over 100 K. Each functional takes free Co(acac)2 at its own lowest spin, with 1 unpaired electron in rev-vdW-DF2, but 3 in r²SCAN+rVV10. On the face they all began from rev-vdW-DF2's spin, so one that favours another may bind it too weakly, by up to several tenths of an eV."}, {"member": "Co(acac)3", "note": "No temperature can be given in rev-vdW-DF2, r²SCAN+rVV10, optB88-vdW and RPBE. The precursor's carbon has no sink in the model's main runs, so any that stays shuts the face, and limits the growth by assumption. A lack of deposition by the precursor alone, or a window's upper end, is therefore no sign that it's stable. In the other limit, if its carbon can also become graphite with no barrier, which may be too easy, the precursor alone first goes on depositing at 550 °C in rev-vdW-DF2. Only bare C atoms and chains become graphite, so any other fragments can jam the face, and delay that by over 100 K."}, {"member": "Co(iPr-amd)2", "note": "No temperature can be given in rev-vdW-DF2, r²SCAN+rVV10, optB88-vdW and RPBE. As the precursor lands, a ligand already lets go of much of its hold on the metal, so its binding includes that, and its first barriers aren't those of the whole molecule. Whether a search finds such a form is partly chance, and can make similar precursors' binding differ by over 2 eV. The precursor's carbon has no sink in the model's main runs, so any that stays shuts the face, and limits the growth by assumption. A lack of deposition by the precursor alone, or a window's upper end, is therefore no sign that it's stable. In the other limit, if its carbon can also become graphite with no barrier, which may be too easy, the precursor alone first goes on depositing at 475 °C in rev-vdW-DF2. Only bare C atoms and chains become graphite, so any other fragments can jam the face, and delay that by over 100 K. Each functional takes free Co(iPr-amd)2 at its own lowest spin, with 1 unpaired electron in rev-vdW-DF2, but 3 in r²SCAN+rVV10 and 3 in RPBE. On the face they all began from rev-vdW-DF2's spin, so one that favours another may bind it too weakly, by up to several tenths of an eV."}, {"member": "Co(iPr-dad)2", "note": "No temperature can be given in rev-vdW-DF2, r²SCAN+rVV10, optB88-vdW and RPBE. The precursor's carbon has no sink in the model's main runs, so any that stays shuts the face, and limits the growth by assumption. A lack of deposition by the precursor alone, or a window's upper end, is therefore no sign that it's stable. In the other limit, if its carbon can also become graphite with no barrier, which may be too easy, the precursor alone first goes on depositing at 475 °C in rev-vdW-DF2. Only bare C atoms and chains become graphite, so any other fragments can jam the face, and delay that by over 100 K."}, {"member": "Co(tmeda)Cl2", "note": "No temperature can be given in rev-vdW-DF2, r²SCAN+rVV10, optB88-vdW and RPBE. The precursor's carbon has no sink in the model's main runs, so any that stays shuts the face, and limits the growth by assumption. A lack of deposition by the precursor alone, or a window's upper end, is therefore no sign that it's stable. In the other limit, if its carbon can also become graphite with no barrier, which may be too easy, the precursor alone first goes on depositing at 500 °C in rev-vdW-DF2. Only bare C atoms and chains become graphite, so any other fragments can jam the face, and delay that by over 100 K."}, {"member": "Co2(CO)8", "note": "Perhaps lower in optB88-vdW and RPBE. Any metal from the precursor by itself grows at this compound face's rates, though it would soon cover the face, so such growth may be false. The precursor's carbon has no sink in the model's main runs, so any that stays shuts the face, and limits the growth by assumption. A lack of deposition by the precursor alone, or a window's upper end, is therefore no sign that it's stable. In the other limit, if its carbon can also become graphite with no barrier, which may be too easy, the precursor alone first goes on depositing at 75 °C in rev-vdW-DF2. Only bare C atoms and chains become graphite, so any other fragments can jam the face, and delay that by over 100 K.", "rev-vdW-DF2": 348.0, "r²SCAN+rVV10": 373.0, "optB88-vdW": 323.0, "RPBE": 323.0}, {"member": "CoCl2", "note": "None up to 923 K in r²SCAN+rVV10 and RPBE. For this halide the functionals may err downhill. rev-vdW-DF2's enthalpy of 1/2 [CoCl2]2(g) → Co(s) + Cl2(g) at 25 °C is 0.99 eV, 40% under ωB97M-V's 1.66 (which uses the metal's measured sublimation), and optB88-vdW's is near it. So their growth, above all by the precursor alone, may be false or begin too cold. Any metal from the precursor by itself grows at this compound face's rates, though it would soon cover the face, so such growth may be false. In rev-vdW-DF2 CoCl2's dose is over 10,000 times its vapour pressure at 50 to 225 °C, so it would probably just condense there. The model doesn't let it, so any growth there may be false.", "rev-vdW-DF2": 573.0, "optB88-vdW": 598.0}, {"member": "CoCp(CO)2", "note": "No temperature can be given in rev-vdW-DF2, r²SCAN+rVV10, optB88-vdW and RPBE. The precursor's carbon has no sink in the model's main runs, so any that stays shuts the face, and limits the growth by assumption. A lack of deposition by the precursor alone, or a window's upper end, is therefore no sign that it's stable. In the other limit, if its carbon can also become graphite with no barrier, which may be too easy, the precursor alone first goes on depositing at 350 °C in rev-vdW-DF2. Only bare C atoms and chains become graphite, so any other fragments can jam the face, and delay that by over 100 K."}, {"member": "CoCp2", "note": "No temperature can be given in rev-vdW-DF2, r²SCAN+rVV10, optB88-vdW and RPBE. The precursor's carbon has no sink in the model's main runs, so any that stays shuts the face, and limits the growth by assumption. A lack of deposition by the precursor alone, or a window's upper end, is therefore no sign that it's stable. In the other limit, if its carbon can also become graphite with no barrier, which may be too easy, the precursor alone first goes on depositing at 325 °C in rev-vdW-DF2. Only bare C atoms and chains become graphite, so any other fragments can jam the face, and delay that by over 100 K."}, {"member": "CoH(PF3)4", "note": "None up to 923 K in RPBE. Any metal from the precursor by itself grows at this compound face's rates, though it would soon cover the face, so such growth may be false. AlF leaves as fast as its vapour pressure in the model allows at 275 °C in rev-vdW-DF2. That rate is an upper bound, and the pressure can be several powers of ten off, so any etching, onset or end of growth there is unsure.", "rev-vdW-DF2": 773.0, "r²SCAN+rVV10": 898.0, "optB88-vdW": 723.0}], "agreement": {"margin": 25.0, "all methods but RPBE": {"on_each_member's_sign": {"agree": 4, "disagree": 0}, "on_each_pair's_order": {"agree": 6, "disagree": 0}}, "all methods": {"on_each_member's_sign": {"agree": 4, "disagree": 0}, "on_each_pair's_order": {"agree": 6, "disagree": 0}}, "optB88-vdW against rev-vdW-DF2": {"on_each_member's_sign": {"agree": 4, "disagree": 0}, "on_each_pair's_order": {"agree": 6, "disagree": 0}, "mean_difference": -18.8, "mean_absolute_difference_as_percent_of_the_mean_size": 5.9, "mean_absolute_difference_in_changes_between_members_as_percent_of_their_mean_size": 15.8}, "r²SCAN+rVV10 against rev-vdW-DF2": {"on_each_member's_sign": {"agree": 3, "disagree": 0}, "on_each_pair's_order": {"agree": 3, "disagree": 0}, "mean_difference": 75.0, "mean_absolute_difference_as_percent_of_the_mean_size": 14.6, "mean_absolute_difference_in_changes_between_members_as_percent_of_their_mean_size": 23.5}}}, {"quantity": "the lowest temperature at which one dose of the precursor by itself leaves a C atom a nm² in broken ligands, in K", "methods_and_checks": ["Our own mean-field simulations of thermal ALD on one face of the film, every 25 °C from 50 to 650 °C, with rate constants from plane-wave DFT: rev-vdW-DF2's structures and vibrations, and each functional's single points. Doses are 10 Pa of the precursor for 2 s and 100 Pa of each co-reactant for 10 s. optB88-vdW is close kin to rev-vdW-DF2, and RPBE has no dispersion, which can give a molecule a false barrier to landing. The model has only the film's own surface and buries free carbon only where a quantity says so, so it can miss the decomposition that ends a real window. It assumes that by-products never return, so that an uphill cycle can run, that a dose of Si or B limits itself, and that just one layer of a compound film can react in a cycle, and mixes freely. It also assumes that H and a co-reactant's own species don't crowd the precursor's, though in DFT's layers they do. Many windows rest on that, so a note gives rev-vdW-DF2's value with shared crowding where it differs. Each cycle has its own list of steps, whose choice can change a carbon-bearing precursor's growth hundreds of times, and decide whether there is any. A full layer can jam, since a step's products need their whole size in it, which can give a false lack of growth. Growth can be very sensitive to those sizes: making one residue 7% smaller cut one cycle's a hundredfold, and giving fragments that differ only in H their own sizes, in place of one, moved some onsets by over 200 K, in several functionals alike. Growth counts as the film's where it's near its composition, the precursor doesn't go on depositing with its residues, and no one foreign solid stays favoured, with over one atom a nm² of its foreign elements on the face, through all the doses (in unlimited growth, the precursor's) of the last cycle, or of most of the last ones where they swing. One usually is after some dose, so a real film may be impure. Growth doesn't count as self-limited where a longer dose of the precursor, or of a co-reactant with Al or Zn, was found to raise the deposit steeply, to several layers. All four functionals put every checked deposition from a halide, a carbonyl or RuO4 too far uphill, by about half of its enthalpy's mean size, so a lack of growth, or etching, may be false even where they agree. This model missed our pass mark against published processes (70% of each outcome right, and temperatures within 50 K, better than guessing their median and 75% in order). So did an earlier version, whose cases guided its changes. It ran at its own doses, on flat faces, and is fitted to no case, but wasn't built blind to any. Growth counted, self-limited or not, at any temperature that the paper tried, unless one foreign solid stayed favoured. The figures are rev-vdW-DF2's. Its new cases are too few for a pass. Of 6 processes that grew the metal, it grew it in 3, but all of those are just old cases with one more dose. In 6 that grew an oxide or a nitride, it grew no metal, but nothing else either. For 7 precursors, its temperatures of decomposition were a mean 219 K from the published ones (42% of the absolute temperature; +162 K with its sign), or 120 K (23%; +40 K) if their carbon can become graphite, against 85 K for guessing their median. Many of the published ones are only upper bounds, and one is disputed. On the old cases, which are no test of the changes, it grew the metal in 19 of the 24 that did (RPBE in 4, and rev-vdW-DF2 in 2 if every adsorbate crowds every other), and wrongly in 3 of the 11 that didn't. It was off by 78 K (16%; +58 K) in 18 lowest reported temperatures of growth, against 47 K for guessing, and by 267 K (50%; +255 K) in 8 of decomposition, or 126 K (24%; +37 K) with graphite, against 86 K. Temperatures outside 50 to 650 °C count as those ends, and without graphite 9 of the 15 precursors didn't decompose below 650 °C. Most of the processes that grew the metal burn the ligands of Ru, Rh or Ir, and none confirms the model's growth from a chloride, or of a silicide or an aluminide. The model also missed our pass mark on published processes for Co, Cu, Ni, Pt, W and four nitrides, with no silicide or aluminide among them. They were listed beforehand, but the model was then changed after runs on closely related cycles, and a few weren't calculated. In rev-vdW-DF2 it grew the metal in 13 of 15 that did (7 if every adsorbate crowds every other, and 4 in RPBE), though two of those were only a Cu precursor's own decomposition. The count stayed at 13 until more of nitrogen's steps were added, which made it 14, but that came after these results had been seen, so the gain is no test. It grew the metal in just 2 of 12 more that had been set aside as poorer tests. It grew a conducting nitride in 2 of 10 that did, and only from 450 °C. Of 28 that gave an oxide, another nitride or nothing, it wrongly grew the conductor in 11 (4 with that crowding), and nothing in 14. With O₂ or O₃ as the only co-reactant, all 12 processes of Co, Cu, Ni and W really gave oxides, but it gave the metal in 7. It was off by a mean 122 K (23% of the absolute temperature; +89 K with its sign) in 11 lowest reported temperatures of growth, most of all on the nitrides, against 79 K for guessing their median. In 11 temperatures of decomposition, many only bounds and none on Cu or Ni, it was off by 264 K (51%; +264 K), or 135 K (26%; +84 K) with graphite, against 66 K. Those figures count as 650 °C the 2 that didn't grow below that, and the 7 that didn't decompose (1 with graphite)."], "members": [{"member": "Co(CH2CHCH2)(CO)3", "note": "None up to 923 K in RPBE. Perhaps lower in rev-vdW-DF2, r²SCAN+rVV10 and optB88-vdW. Any metal from the precursor by itself grows at this compound face's rates, though it would soon cover the face, so such growth may be false. The precursor's carbon has no sink in the model's main runs, so any that stays shuts the face, and limits the growth by assumption. A lack of deposition by the precursor alone, or a window's upper end, is therefore no sign that it's stable. In the other limit, if its carbon can also become graphite with no barrier, which may be too easy, the precursor alone first goes on depositing at 150 °C in rev-vdW-DF2. Only bare C atoms and chains become graphite, so any other fragments can jam the face, and delay that by over 100 K.", "rev-vdW-DF2": 323.0, "r²SCAN+rVV10": 323.0, "optB88-vdW": 323.0}, {"member": "Co(CO)3(NO)", "note": "None up to 923 K in rev-vdW-DF2, r²SCAN+rVV10, optB88-vdW and RPBE. Any metal from the precursor by itself grows at this compound face's rates, though it would soon cover the face, so such growth may be false. The precursor's carbon has no sink in the model's main runs, so any that stays shuts the face, and limits the growth by assumption. A lack of deposition by the precursor alone, or a window's upper end, is therefore no sign that it's stable. In the other limit, if its carbon can also become graphite with no barrier, which may be too easy, the precursor alone still stops up to 650 °C in rev-vdW-DF2. Other residues, or fragments that don't reach bare C, can still shut the face, so that is no sign of stability either. Near or below the simulated amounts of N* and O*, DFT's layers rebuild the face or react, so their saturation is unsure, and a real face may go on reacting."}, {"member": "Co(EtCp)2", "note": "None up to 923 K in RPBE. Perhaps lower in rev-vdW-DF2, r²SCAN+rVV10 and optB88-vdW. The precursor's carbon has no sink in the model's main runs, so any that stays shuts the face, and limits the growth by assumption. A lack of deposition by the precursor alone, or a window's upper end, is therefore no sign that it's stable. In the other limit, if its carbon can also become graphite with no barrier, which may be too easy, the precursor alone first goes on depositing at 550 °C in rev-vdW-DF2. Only bare C atoms and chains become graphite, so any other fragments can jam the face, and delay that by over 100 K.", "rev-vdW-DF2": 323.0, "r²SCAN+rVV10": 323.0, "optB88-vdW": 323.0}, {"member": "Co(Me-amd)2", "note": "Perhaps lower in rev-vdW-DF2, r²SCAN+rVV10, optB88-vdW and RPBE. The precursor's carbon has no sink in the model's main runs, so any that stays shuts the face, and limits the growth by assumption. A lack of deposition by the precursor alone, or a window's upper end, is therefore no sign that it's stable. In the other limit, if its carbon can also become graphite with no barrier, which may be too easy, the precursor alone first goes on depositing at 150 °C in rev-vdW-DF2. Only bare C atoms and chains become graphite, so any other fragments can jam the face, and delay that by over 100 K. Each functional takes free Co(Me-amd)2 at its own lowest spin, with 1 unpaired electron in rev-vdW-DF2, but 3 in r²SCAN+rVV10. On the face they all began from rev-vdW-DF2's spin, so one that favours another may bind it too weakly, by up to several tenths of an eV.", "rev-vdW-DF2": 323.0, "r²SCAN+rVV10": 323.0, "optB88-vdW": 323.0, "RPBE": 323.0}, {"member": "Co(acac)2", "note": "None up to 923 K in RPBE. Perhaps lower in rev-vdW-DF2, r²SCAN+rVV10 and optB88-vdW. The precursor's carbon has no sink in the model's main runs, so any that stays shuts the face, and limits the growth by assumption. A lack of deposition by the precursor alone, or a window's upper end, is therefore no sign that it's stable. In the other limit, if its carbon can also become graphite with no barrier, which may be too easy, the precursor alone first goes on depositing at 600 °C in rev-vdW-DF2. Only bare C atoms and chains become graphite, so any other fragments can jam the face, and delay that by over 100 K. Each functional takes free Co(acac)2 at its own lowest spin, with 1 unpaired electron in rev-vdW-DF2, but 3 in r²SCAN+rVV10. On the face they all began from rev-vdW-DF2's spin, so one that favours another may bind it too weakly, by up to several tenths of an eV.", "rev-vdW-DF2": 323.0, "r²SCAN+rVV10": 323.0, "optB88-vdW": 323.0}, {"member": "Co(acac)3", "note": "None up to 923 K in RPBE. Perhaps lower in rev-vdW-DF2, r²SCAN+rVV10 and optB88-vdW. The precursor's carbon has no sink in the model's main runs, so any that stays shuts the face, and limits the growth by assumption. A lack of deposition by the precursor alone, or a window's upper end, is therefore no sign that it's stable. In the other limit, if its carbon can also become graphite with no barrier, which may be too easy, the precursor alone first goes on depositing at 550 °C in rev-vdW-DF2. Only bare C atoms and chains become graphite, so any other fragments can jam the face, and delay that by over 100 K.", "rev-vdW-DF2": 323.0, "r²SCAN+rVV10": 323.0, "optB88-vdW": 323.0}, {"member": "Co(iPr-amd)2", "note": "None up to 923 K in RPBE. Perhaps lower in rev-vdW-DF2, r²SCAN+rVV10 and optB88-vdW. As the precursor lands, a ligand already lets go of much of its hold on the metal, so its binding includes that, and its first barriers aren't those of the whole molecule. Whether a search finds such a form is partly chance, and can make similar precursors' binding differ by over 2 eV. The precursor's carbon has no sink in the model's main runs, so any that stays shuts the face, and limits the growth by assumption. A lack of deposition by the precursor alone, or a window's upper end, is therefore no sign that it's stable. In the other limit, if its carbon can also become graphite with no barrier, which may be too easy, the precursor alone first goes on depositing at 475 °C in rev-vdW-DF2. Only bare C atoms and chains become graphite, so any other fragments can jam the face, and delay that by over 100 K. Each functional takes free Co(iPr-amd)2 at its own lowest spin, with 1 unpaired electron in rev-vdW-DF2, but 3 in r²SCAN+rVV10 and 3 in RPBE. On the face they all began from rev-vdW-DF2's spin, so one that favours another may bind it too weakly, by up to several tenths of an eV.", "rev-vdW-DF2": 323.0, "r²SCAN+rVV10": 323.0, "optB88-vdW": 323.0}, {"member": "Co(iPr-dad)2", "note": "None up to 923 K in RPBE. Perhaps lower in rev-vdW-DF2, r²SCAN+rVV10 and optB88-vdW. The precursor's carbon has no sink in the model's main runs, so any that stays shuts the face, and limits the growth by assumption. A lack of deposition by the precursor alone, or a window's upper end, is therefore no sign that it's stable. In the other limit, if its carbon can also become graphite with no barrier, which may be too easy, the precursor alone first goes on depositing at 475 °C in rev-vdW-DF2. Only bare C atoms and chains become graphite, so any other fragments can jam the face, and delay that by over 100 K.", "rev-vdW-DF2": 323.0, "r²SCAN+rVV10": 323.0, "optB88-vdW": 323.0}, {"member": "Co(tmeda)Cl2", "note": "None up to 923 K in RPBE. Perhaps lower in rev-vdW-DF2, r²SCAN+rVV10 and optB88-vdW. The precursor's carbon has no sink in the model's main runs, so any that stays shuts the face, and limits the growth by assumption. A lack of deposition by the precursor alone, or a window's upper end, is therefore no sign that it's stable. In the other limit, if its carbon can also become graphite with no barrier, which may be too easy, the precursor alone first goes on depositing at 500 °C in rev-vdW-DF2. Only bare C atoms and chains become graphite, so any other fragments can jam the face, and delay that by over 100 K.", "rev-vdW-DF2": 323.0, "r²SCAN+rVV10": 323.0, "optB88-vdW": 323.0}, {"member": "Co2(CO)8", "note": "None up to 923 K in RPBE. Any metal from the precursor by itself grows at this compound face's rates, though it would soon cover the face, so such growth may be false. The precursor's carbon has no sink in the model's main runs, so any that stays shuts the face, and limits the growth by assumption. A lack of deposition by the precursor alone, or a window's upper end, is therefore no sign that it's stable. In the other limit, if its carbon can also become graphite with no barrier, which may be too easy, the precursor alone first goes on depositing at 75 °C in rev-vdW-DF2. Only bare C atoms and chains become graphite, so any other fragments can jam the face, and delay that by over 100 K.", "rev-vdW-DF2": 848.0, "r²SCAN+rVV10": 898.0, "optB88-vdW": 823.0}, {"member": "CoCp(CO)2", "note": "Perhaps lower in rev-vdW-DF2, r²SCAN+rVV10 and optB88-vdW. The precursor's carbon has no sink in the model's main runs, so any that stays shuts the face, and limits the growth by assumption. A lack of deposition by the precursor alone, or a window's upper end, is therefore no sign that it's stable. In the other limit, if its carbon can also become graphite with no barrier, which may be too easy, the precursor alone first goes on depositing at 350 °C in rev-vdW-DF2. Only bare C atoms and chains become graphite, so any other fragments can jam the face, and delay that by over 100 K.", "rev-vdW-DF2": 323.0, "r²SCAN+rVV10": 323.0, "optB88-vdW": 323.0, "RPBE": 448.0}, {"member": "CoCp2", "note": "None up to 923 K in RPBE. Perhaps lower in rev-vdW-DF2, r²SCAN+rVV10 and optB88-vdW. The precursor's carbon has no sink in the model's main runs, so any that stays shuts the face, and limits the growth by assumption. A lack of deposition by the precursor alone, or a window's upper end, is therefore no sign that it's stable. In the other limit, if its carbon can also become graphite with no barrier, which may be too easy, the precursor alone first goes on depositing at 325 °C in rev-vdW-DF2. Only bare C atoms and chains become graphite, so any other fragments can jam the face, and delay that by over 100 K.", "rev-vdW-DF2": 323.0, "r²SCAN+rVV10": 323.0, "optB88-vdW": 323.0}], "agreement": {"margin": 25.0, "all methods but RPBE": {"on_each_member's_sign": {"agree": 11, "disagree": 0}, "on_each_pair's_order": {"agree": 10, "disagree": 0, "too_close_to_tell": 45}}, "all methods": {"on_each_member's_sign": {"agree": 11, "disagree": 0}, "on_each_pair's_order": {"agree": 10, "disagree": 0, "too_close_to_tell": 45}}, "r²SCAN+rVV10 against rev-vdW-DF2": {"on_each_member's_sign": {"agree": 11, "disagree": 0}, "on_each_pair's_order": {"agree": 10, "disagree": 0, "too_close_to_tell": 45}, "mean_difference": 4.55, "mean_absolute_difference_as_percent_of_the_mean_size": 1.2, "mean_absolute_difference_in_changes_between_members_as_percent_of_their_mean_size": 9.5}, "optB88-vdW against rev-vdW-DF2": {"on_each_member's_sign": {"agree": 11, "disagree": 0}, "on_each_pair's_order": {"agree": 10, "disagree": 0, "too_close_to_tell": 45}, "mean_difference": -2.27, "mean_absolute_difference_as_percent_of_the_mean_size": 0.6, "mean_absolute_difference_in_changes_between_members_as_percent_of_their_mean_size": 4.8}, "RPBE against rev-vdW-DF2": {"on_each_member's_sign": {"agree": 2, "disagree": 0}, "on_each_pair's_order": {"agree": 0, "disagree": 0, "too_close_to_tell": 1}, "mean_difference": 62.5, "mean_absolute_difference_as_percent_of_the_mean_size": 19.3, "mean_absolute_difference_in_changes_between_members_as_percent_of_their_mean_size": null}}}, {"quantity": "the lowest temperature at which the precursor by itself goes on depositing if its carbon can also become graphite with no barrier, in K", "methods_and_checks": ["Our own mean-field simulations of thermal ALD on one face of the film, every 25 °C from 50 to 650 °C, with rate constants from plane-wave DFT: rev-vdW-DF2's structures and vibrations, and each functional's single points. Doses are 10 Pa of the precursor for 2 s and 100 Pa of each co-reactant for 10 s. optB88-vdW is close kin to rev-vdW-DF2, and RPBE has no dispersion, which can give a molecule a false barrier to landing. The model has only the film's own surface and buries free carbon only where a quantity says so, so it can miss the decomposition that ends a real window. It assumes that by-products never return, so that an uphill cycle can run, that a dose of Si or B limits itself, and that just one layer of a compound film can react in a cycle, and mixes freely. It also assumes that H and a co-reactant's own species don't crowd the precursor's, though in DFT's layers they do. Many windows rest on that, so a note gives rev-vdW-DF2's value with shared crowding where it differs. Each cycle has its own list of steps, whose choice can change a carbon-bearing precursor's growth hundreds of times, and decide whether there is any. A full layer can jam, since a step's products need their whole size in it, which can give a false lack of growth. Growth can be very sensitive to those sizes: making one residue 7% smaller cut one cycle's a hundredfold, and giving fragments that differ only in H their own sizes, in place of one, moved some onsets by over 200 K, in several functionals alike. Growth counts as the film's where it's near its composition, the precursor doesn't go on depositing with its residues, and no one foreign solid stays favoured, with over one atom a nm² of its foreign elements on the face, through all the doses (in unlimited growth, the precursor's) of the last cycle, or of most of the last ones where they swing. One usually is after some dose, so a real film may be impure. Growth doesn't count as self-limited where a longer dose of the precursor, or of a co-reactant with Al or Zn, was found to raise the deposit steeply, to several layers. All four functionals put every checked deposition from a halide, a carbonyl or RuO4 too far uphill, by about half of its enthalpy's mean size, so a lack of growth, or etching, may be false even where they agree. This model missed our pass mark against published processes (70% of each outcome right, and temperatures within 50 K, better than guessing their median and 75% in order). So did an earlier version, whose cases guided its changes. It ran at its own doses, on flat faces, and is fitted to no case, but wasn't built blind to any. Growth counted, self-limited or not, at any temperature that the paper tried, unless one foreign solid stayed favoured. The figures are rev-vdW-DF2's. Its new cases are too few for a pass. Of 6 processes that grew the metal, it grew it in 3, but all of those are just old cases with one more dose. In 6 that grew an oxide or a nitride, it grew no metal, but nothing else either. For 7 precursors, its temperatures of decomposition were a mean 219 K from the published ones (42% of the absolute temperature; +162 K with its sign), or 120 K (23%; +40 K) if their carbon can become graphite, against 85 K for guessing their median. Many of the published ones are only upper bounds, and one is disputed. On the old cases, which are no test of the changes, it grew the metal in 19 of the 24 that did (RPBE in 4, and rev-vdW-DF2 in 2 if every adsorbate crowds every other), and wrongly in 3 of the 11 that didn't. It was off by 78 K (16%; +58 K) in 18 lowest reported temperatures of growth, against 47 K for guessing, and by 267 K (50%; +255 K) in 8 of decomposition, or 126 K (24%; +37 K) with graphite, against 86 K. Temperatures outside 50 to 650 °C count as those ends, and without graphite 9 of the 15 precursors didn't decompose below 650 °C. Most of the processes that grew the metal burn the ligands of Ru, Rh or Ir, and none confirms the model's growth from a chloride, or of a silicide or an aluminide. The model also missed our pass mark on published processes for Co, Cu, Ni, Pt, W and four nitrides, with no silicide or aluminide among them. They were listed beforehand, but the model was then changed after runs on closely related cycles, and a few weren't calculated. In rev-vdW-DF2 it grew the metal in 13 of 15 that did (7 if every adsorbate crowds every other, and 4 in RPBE), though two of those were only a Cu precursor's own decomposition. The count stayed at 13 until more of nitrogen's steps were added, which made it 14, but that came after these results had been seen, so the gain is no test. It grew the metal in just 2 of 12 more that had been set aside as poorer tests. It grew a conducting nitride in 2 of 10 that did, and only from 450 °C. Of 28 that gave an oxide, another nitride or nothing, it wrongly grew the conductor in 11 (4 with that crowding), and nothing in 14. With O₂ or O₃ as the only co-reactant, all 12 processes of Co, Cu, Ni and W really gave oxides, but it gave the metal in 7. It was off by a mean 122 K (23% of the absolute temperature; +89 K with its sign) in 11 lowest reported temperatures of growth, most of all on the nitrides, against 79 K for guessing their median. In 11 temperatures of decomposition, many only bounds and none on Cu or Ni, it was off by 264 K (51%; +264 K), or 135 K (26%; +84 K) with graphite, against 66 K. Those figures count as 650 °C the 2 that didn't grow below that, and the 7 that didn't decompose (1 with graphite)."], "members": [{"member": "Co(CH2CHCH2)(CO)3", "note": "No temperature can be given in RPBE. With shared crowding, 448 K. Any metal from the precursor by itself grows at this compound face's rates, though it would soon cover the face, so such growth may be false. The precursor's carbon has no sink in the model's main runs, so any that stays shuts the face, and limits the growth by assumption. A lack of deposition by the precursor alone, or a window's upper end, is therefore no sign that it's stable. In the other limit, if its carbon can also become graphite with no barrier, which may be too easy, the precursor alone first goes on depositing at 150 °C in rev-vdW-DF2. Only bare C atoms and chains become graphite, so any other fragments can jam the face, and delay that by over 100 K.", "rev-vdW-DF2": 423.0, "r²SCAN+rVV10": 473.0, "optB88-vdW": 398.0}, {"member": "Co(CO)3(NO)", "note": "No temperature can be given in rev-vdW-DF2, r²SCAN+rVV10 and optB88-vdW. Any metal from the precursor by itself grows at this compound face's rates, though it would soon cover the face, so such growth may be false. The precursor's carbon has no sink in the model's main runs, so any that stays shuts the face, and limits the growth by assumption. A lack of deposition by the precursor alone, or a window's upper end, is therefore no sign that it's stable. In the other limit, if its carbon can also become graphite with no barrier, which may be too easy, the precursor alone still stops up to 650 °C in rev-vdW-DF2. Other residues, or fragments that don't reach bare C, can still shut the face, so that is no sign of stability either. Near or below the simulated amounts of N* and O*, DFT's layers rebuild the face or react, so their saturation is unsure, and a real face may go on reacting.", "RPBE": 848.0}, {"member": "Co(EtCp)2", "note": "No temperature can be given in RPBE. The precursor's carbon has no sink in the model's main runs, so any that stays shuts the face, and limits the growth by assumption. A lack of deposition by the precursor alone, or a window's upper end, is therefore no sign that it's stable. In the other limit, if its carbon can also become graphite with no barrier, which may be too easy, the precursor alone first goes on depositing at 550 °C in rev-vdW-DF2. Only bare C atoms and chains become graphite, so any other fragments can jam the face, and delay that by over 100 K.", "rev-vdW-DF2": 823.0, "r²SCAN+rVV10": 823.0, "optB88-vdW": 798.0}, {"member": "Co(Me-amd)2", "note": "No temperature can be given in RPBE. With shared crowding, 473 K. The precursor's carbon has no sink in the model's main runs, so any that stays shuts the face, and limits the growth by assumption. A lack of deposition by the precursor alone, or a window's upper end, is therefore no sign that it's stable. In the other limit, if its carbon can also become graphite with no barrier, which may be too easy, the precursor alone first goes on depositing at 150 °C in rev-vdW-DF2. Only bare C atoms and chains become graphite, so any other fragments can jam the face, and delay that by over 100 K. Each functional takes free Co(Me-amd)2 at its own lowest spin, with 1 unpaired electron in rev-vdW-DF2, but 3 in r²SCAN+rVV10. On the face they all began from rev-vdW-DF2's spin, so one that favours another may bind it too weakly, by up to several tenths of an eV.", "rev-vdW-DF2": 423.0, "r²SCAN+rVV10": 498.0, "optB88-vdW": 423.0}, {"member": "Co(acac)2", "note": "No temperature can be given in r²SCAN+rVV10 and RPBE. The precursor's carbon has no sink in the model's main runs, so any that stays shuts the face, and limits the growth by assumption. A lack of deposition by the precursor alone, or a window's upper end, is therefore no sign that it's stable. In the other limit, if its carbon can also become graphite with no barrier, which may be too easy, the precursor alone first goes on depositing at 600 °C in rev-vdW-DF2. Only bare C atoms and chains become graphite, so any other fragments can jam the face, and delay that by over 100 K. Each functional takes free Co(acac)2 at its own lowest spin, with 1 unpaired electron in rev-vdW-DF2, but 3 in r²SCAN+rVV10. On the face they all began from rev-vdW-DF2's spin, so one that favours another may bind it too weakly, by up to several tenths of an eV.", "rev-vdW-DF2": 873.0, "optB88-vdW": 923.0}, {"member": "Co(acac)3", "note": "No temperature can be given in RPBE. With shared crowding, 848 K. The precursor's carbon has no sink in the model's main runs, so any that stays shuts the face, and limits the growth by assumption. A lack of deposition by the precursor alone, or a window's upper end, is therefore no sign that it's stable. In the other limit, if its carbon can also become graphite with no barrier, which may be too easy, the precursor alone first goes on depositing at 550 °C in rev-vdW-DF2. Only bare C atoms and chains become graphite, so any other fragments can jam the face, and delay that by over 100 K.", "rev-vdW-DF2": 823.0, "r²SCAN+rVV10": 898.0, "optB88-vdW": 873.0}, {"member": "Co(iPr-amd)2", "note": "No temperature can be given in r²SCAN+rVV10 and RPBE. As the precursor lands, a ligand already lets go of much of its hold on the metal, so its binding includes that, and its first barriers aren't those of the whole molecule. Whether a search finds such a form is partly chance, and can make similar precursors' binding differ by over 2 eV. The precursor's carbon has no sink in the model's main runs, so any that stays shuts the face, and limits the growth by assumption. A lack of deposition by the precursor alone, or a window's upper end, is therefore no sign that it's stable. In the other limit, if its carbon can also become graphite with no barrier, which may be too easy, the precursor alone first goes on depositing at 475 °C in rev-vdW-DF2. Only bare C atoms and chains become graphite, so any other fragments can jam the face, and delay that by over 100 K. Each functional takes free Co(iPr-amd)2 at its own lowest spin, with 1 unpaired electron in rev-vdW-DF2, but 3 in r²SCAN+rVV10 and 3 in RPBE. On the face they all began from rev-vdW-DF2's spin, so one that favours another may bind it too weakly, by up to several tenths of an eV.", "rev-vdW-DF2": 748.0, "optB88-vdW": 723.0}, {"member": "Co(iPr-dad)2", "note": "No temperature can be given in RPBE. The precursor's carbon has no sink in the model's main runs, so any that stays shuts the face, and limits the growth by assumption. A lack of deposition by the precursor alone, or a window's upper end, is therefore no sign that it's stable. In the other limit, if its carbon can also become graphite with no barrier, which may be too easy, the precursor alone first goes on depositing at 475 °C in rev-vdW-DF2. Only bare C atoms and chains become graphite, so any other fragments can jam the face, and delay that by over 100 K.", "rev-vdW-DF2": 748.0, "r²SCAN+rVV10": 923.0, "optB88-vdW": 698.0}, {"member": "Co(tmeda)Cl2", "note": "No temperature can be given in RPBE. With shared crowding, 873 K. The precursor's carbon has no sink in the model's main runs, so any that stays shuts the face, and limits the growth by assumption. A lack of deposition by the precursor alone, or a window's upper end, is therefore no sign that it's stable. In the other limit, if its carbon can also become graphite with no barrier, which may be too easy, the precursor alone first goes on depositing at 500 °C in rev-vdW-DF2. Only bare C atoms and chains become graphite, so any other fragments can jam the face, and delay that by over 100 K.", "rev-vdW-DF2": 773.0, "r²SCAN+rVV10": 898.0, "optB88-vdW": 798.0}, {"member": "Co2(CO)8", "note": "Perhaps lower in optB88-vdW and RPBE. Any metal from the precursor by itself grows at this compound face's rates, though it would soon cover the face, so such growth may be false. The precursor's carbon has no sink in the model's main runs, so any that stays shuts the face, and limits the growth by assumption. A lack of deposition by the precursor alone, or a window's upper end, is therefore no sign that it's stable. In the other limit, if its carbon can also become graphite with no barrier, which may be too easy, the precursor alone first goes on depositing at 75 °C in rev-vdW-DF2. Only bare C atoms and chains become graphite, so any other fragments can jam the face, and delay that by over 100 K.", "rev-vdW-DF2": 348.0, "r²SCAN+rVV10": 373.0, "optB88-vdW": 323.0, "RPBE": 323.0}, {"member": "CoCp(CO)2", "note": "With shared crowding, 673 K. The precursor's carbon has no sink in the model's main runs, so any that stays shuts the face, and limits the growth by assumption. A lack of deposition by the precursor alone, or a window's upper end, is therefore no sign that it's stable. In the other limit, if its carbon can also become graphite with no barrier, which may be too easy, the precursor alone first goes on depositing at 350 °C in rev-vdW-DF2. Only bare C atoms and chains become graphite, so any other fragments can jam the face, and delay that by over 100 K.", "rev-vdW-DF2": 623.0, "r²SCAN+rVV10": 598.0, "optB88-vdW": 673.0, "RPBE": 648.0}, {"member": "CoCp2", "note": "No temperature can be given in RPBE. With shared crowding, 648 K. The precursor's carbon has no sink in the model's main runs, so any that stays shuts the face, and limits the growth by assumption. A lack of deposition by the precursor alone, or a window's upper end, is therefore no sign that it's stable. In the other limit, if its carbon can also become graphite with no barrier, which may be too easy, the precursor alone first goes on depositing at 325 °C in rev-vdW-DF2. Only bare C atoms and chains become graphite, so any other fragments can jam the face, and delay that by over 100 K.", "rev-vdW-DF2": 598.0, "r²SCAN+rVV10": 573.0, "optB88-vdW": 623.0}], "agreement": {"margin": 25.0, "all methods but RPBE": {"on_each_member's_sign": {"agree": 11, "disagree": 0}, "on_each_pair's_order": {"agree": 44, "disagree": 2, "too_close_to_tell": 9}}, "all methods": {"on_each_member's_sign": {"agree": 11, "disagree": 0}, "on_each_pair's_order": {"agree": 44, "disagree": 2, "too_close_to_tell": 9}}, "optB88-vdW against rev-vdW-DF2": {"on_each_member's_sign": {"agree": 11, "disagree": 0}, "on_each_pair's_order": {"agree": 47, "disagree": 0, "too_close_to_tell": 8}, "mean_difference": 4.55, "mean_absolute_difference_as_percent_of_the_mean_size": 4.9, "mean_absolute_difference_in_changes_between_members_as_percent_of_their_mean_size": 19.9}, "r²SCAN+rVV10 against rev-vdW-DF2": {"on_each_member's_sign": {"agree": 9, "disagree": 0}, "on_each_pair's_order": {"agree": 28, "disagree": 2, "too_close_to_tell": 6}, "mean_difference": 52.8, "mean_absolute_difference_as_percent_of_the_mean_size": 10.3, "mean_absolute_difference_in_changes_between_members_as_percent_of_their_mean_size": 36.7}, "RPBE against rev-vdW-DF2": {"on_each_member's_sign": {"agree": 2, "disagree": 0}, "on_each_pair's_order": {"agree": 1, "disagree": 0}, "mean_difference": 0.0, "mean_absolute_difference_as_percent_of_the_mean_size": 5.1, "mean_absolute_difference_in_changes_between_members_as_percent_of_their_mean_size": 18.2}}}, {"quantity": "the width of the film's window of self-limited growth up to 400 °C, in K (25 for each temperature in it)", "methods_and_checks": ["Our own mean-field simulations of thermal ALD on one face of the film, every 25 °C from 50 to 650 °C, with rate constants from plane-wave DFT: rev-vdW-DF2's structures and vibrations, and each functional's single points. Doses are 10 Pa of the precursor for 2 s and 100 Pa of each co-reactant for 10 s. optB88-vdW is close kin to rev-vdW-DF2, and RPBE has no dispersion, which can give a molecule a false barrier to landing. The model has only the film's own surface and buries free carbon only where a quantity says so, so it can miss the decomposition that ends a real window. It assumes that by-products never return, so that an uphill cycle can run, that a dose of Si or B limits itself, and that just one layer of a compound film can react in a cycle, and mixes freely. It also assumes that H and a co-reactant's own species don't crowd the precursor's, though in DFT's layers they do. Many windows rest on that, so a note gives rev-vdW-DF2's value with shared crowding where it differs. Each cycle has its own list of steps, whose choice can change a carbon-bearing precursor's growth hundreds of times, and decide whether there is any. A full layer can jam, since a step's products need their whole size in it, which can give a false lack of growth. Growth can be very sensitive to those sizes: making one residue 7% smaller cut one cycle's a hundredfold, and giving fragments that differ only in H their own sizes, in place of one, moved some onsets by over 200 K, in several functionals alike. Growth counts as the film's where it's near its composition, the precursor doesn't go on depositing with its residues, and no one foreign solid stays favoured, with over one atom a nm² of its foreign elements on the face, through all the doses (in unlimited growth, the precursor's) of the last cycle, or of most of the last ones where they swing. One usually is after some dose, so a real film may be impure. Growth doesn't count as self-limited where a longer dose of the precursor, or of a co-reactant with Al or Zn, was found to raise the deposit steeply, to several layers. All four functionals put every checked deposition from a halide, a carbonyl or RuO4 too far uphill, by about half of its enthalpy's mean size, so a lack of growth, or etching, may be false even where they agree. This model missed our pass mark against published processes (70% of each outcome right, and temperatures within 50 K, better than guessing their median and 75% in order). So did an earlier version, whose cases guided its changes. It ran at its own doses, on flat faces, and is fitted to no case, but wasn't built blind to any. Growth counted, self-limited or not, at any temperature that the paper tried, unless one foreign solid stayed favoured. The figures are rev-vdW-DF2's. Its new cases are too few for a pass. Of 6 processes that grew the metal, it grew it in 3, but all of those are just old cases with one more dose. In 6 that grew an oxide or a nitride, it grew no metal, but nothing else either. For 7 precursors, its temperatures of decomposition were a mean 219 K from the published ones (42% of the absolute temperature; +162 K with its sign), or 120 K (23%; +40 K) if their carbon can become graphite, against 85 K for guessing their median. Many of the published ones are only upper bounds, and one is disputed. On the old cases, which are no test of the changes, it grew the metal in 19 of the 24 that did (RPBE in 4, and rev-vdW-DF2 in 2 if every adsorbate crowds every other), and wrongly in 3 of the 11 that didn't. It was off by 78 K (16%; +58 K) in 18 lowest reported temperatures of growth, against 47 K for guessing, and by 267 K (50%; +255 K) in 8 of decomposition, or 126 K (24%; +37 K) with graphite, against 86 K. Temperatures outside 50 to 650 °C count as those ends, and without graphite 9 of the 15 precursors didn't decompose below 650 °C. Most of the processes that grew the metal burn the ligands of Ru, Rh or Ir, and none confirms the model's growth from a chloride, or of a silicide or an aluminide. The model also missed our pass mark on published processes for Co, Cu, Ni, Pt, W and four nitrides, with no silicide or aluminide among them. They were listed beforehand, but the model was then changed after runs on closely related cycles, and a few weren't calculated. In rev-vdW-DF2 it grew the metal in 13 of 15 that did (7 if every adsorbate crowds every other, and 4 in RPBE), though two of those were only a Cu precursor's own decomposition. The count stayed at 13 until more of nitrogen's steps were added, which made it 14, but that came after these results had been seen, so the gain is no test. It grew the metal in just 2 of 12 more that had been set aside as poorer tests. It grew a conducting nitride in 2 of 10 that did, and only from 450 °C. Of 28 that gave an oxide, another nitride or nothing, it wrongly grew the conductor in 11 (4 with that crowding), and nothing in 14. With O₂ or O₃ as the only co-reactant, all 12 processes of Co, Cu, Ni and W really gave oxides, but it gave the metal in 7. It was off by a mean 122 K (23% of the absolute temperature; +89 K with its sign) in 11 lowest reported temperatures of growth, most of all on the nitrides, against 79 K for guessing their median. In 11 temperatures of decomposition, many only bounds and none on Cu or Ni, it was off by 264 K (51%; +264 K), or 135 K (26%; +84 K) with graphite, against 66 K. Those figures count as 650 °C the 2 that didn't grow below that, and the 7 that didn't decompose (1 with graphite)."], "members": [{"member": "Co(CH2CHCH2)(CO)3", "note": "Any metal from the precursor by itself grows at this compound face's rates, though it would soon cover the face, so such growth may be false. The precursor's carbon has no sink in the model's main runs, so any that stays shuts the face, and limits the growth by assumption. A lack of deposition by the precursor alone, or a window's upper end, is therefore no sign that it's stable. In the other limit, if its carbon can also become graphite with no barrier, which may be too easy, the precursor alone first goes on depositing at 150 °C in rev-vdW-DF2. Only bare C atoms and chains become graphite, so any other fragments can jam the face, and delay that by over 100 K.", "rev-vdW-DF2": 0.0, "r²SCAN+rVV10": 0.0, "optB88-vdW": 0.0, "RPBE": 0.0}, {"member": "Co(CO)3(NO)", "note": "Any metal from the precursor by itself grows at this compound face's rates, though it would soon cover the face, so such growth may be false. The precursor's carbon has no sink in the model's main runs, so any that stays shuts the face, and limits the growth by assumption. A lack of deposition by the precursor alone, or a window's upper end, is therefore no sign that it's stable. In the other limit, if its carbon can also become graphite with no barrier, which may be too easy, the precursor alone still stops up to 650 °C in rev-vdW-DF2. Other residues, or fragments that don't reach bare C, can still shut the face, so that is no sign of stability either. At 375 °C in RPBE the cycles don't settle, but swing, and their mean is given. Such swings need the model's uniform layer, and may not be real. In rev-vdW-DF2 at 400 °C a dose converts or removes nearly all of the main solid in the one layer within reach, so with a deeper reach it might go on. Near or below the simulated amounts of N* and O*, DFT's layers rebuild the face or react, so their saturation is unsure, and a real face may go on reacting.", "rev-vdW-DF2": 0.0, "r²SCAN+rVV10": 0.0, "optB88-vdW": 0.0, "RPBE": 0.0}, {"member": "Co(EtCp)2", "note": "The precursor's carbon has no sink in the model's main runs, so any that stays shuts the face, and limits the growth by assumption. A lack of deposition by the precursor alone, or a window's upper end, is therefore no sign that it's stable. In the other limit, if its carbon can also become graphite with no barrier, which may be too easy, the precursor alone first goes on depositing at 550 °C in rev-vdW-DF2. Only bare C atoms and chains become graphite, so any other fragments can jam the face, and delay that by over 100 K.", "rev-vdW-DF2": 0.0, "r²SCAN+rVV10": 0.0, "optB88-vdW": 0.0, "RPBE": 0.0}, {"member": "Co(Me-amd)2", "note": "The precursor's carbon has no sink in the model's main runs, so any that stays shuts the face, and limits the growth by assumption. A lack of deposition by the precursor alone, or a window's upper end, is therefore no sign that it's stable. In the other limit, if its carbon can also become graphite with no barrier, which may be too easy, the precursor alone first goes on depositing at 150 °C in rev-vdW-DF2. Only bare C atoms and chains become graphite, so any other fragments can jam the face, and delay that by over 100 K. Each functional takes free Co(Me-amd)2 at its own lowest spin, with 1 unpaired electron in rev-vdW-DF2, but 3 in r²SCAN+rVV10. On the face they all began from rev-vdW-DF2's spin, so one that favours another may bind it too weakly, by up to several tenths of an eV. In rev-vdW-DF2 at 325 to 375 °C a dose converts or removes nearly all of the main solid in the one layer within reach, so with a deeper reach it might go on.", "rev-vdW-DF2": 0.0, "r²SCAN+rVV10": 0.0, "optB88-vdW": 0.0, "RPBE": 0.0}, {"member": "Co(acac)2", "note": "The precursor's carbon has no sink in the model's main runs, so any that stays shuts the face, and limits the growth by assumption. A lack of deposition by the precursor alone, or a window's upper end, is therefore no sign that it's stable. In the other limit, if its carbon can also become graphite with no barrier, which may be too easy, the precursor alone first goes on depositing at 600 °C in rev-vdW-DF2. Only bare C atoms and chains become graphite, so any other fragments can jam the face, and delay that by over 100 K. Each functional takes free Co(acac)2 at its own lowest spin, with 1 unpaired electron in rev-vdW-DF2, but 3 in r²SCAN+rVV10. On the face they all began from rev-vdW-DF2's spin, so one that favours another may bind it too weakly, by up to several tenths of an eV.", "rev-vdW-DF2": 0.0, "r²SCAN+rVV10": 0.0, "optB88-vdW": 0.0, "RPBE": 0.0}, {"member": "Co(acac)3", "note": "The precursor's carbon has no sink in the model's main runs, so any that stays shuts the face, and limits the growth by assumption. A lack of deposition by the precursor alone, or a window's upper end, is therefore no sign that it's stable. In the other limit, if its carbon can also become graphite with no barrier, which may be too easy, the precursor alone first goes on depositing at 550 °C in rev-vdW-DF2. Only bare C atoms and chains become graphite, so any other fragments can jam the face, and delay that by over 100 K.", "rev-vdW-DF2": 0.0, "r²SCAN+rVV10": 0.0, "optB88-vdW": 0.0, "RPBE": 0.0}, {"member": "Co(iPr-amd)2", "note": "As the precursor lands, a ligand already lets go of much of its hold on the metal, so its binding includes that, and its first barriers aren't those of the whole molecule. Whether a search finds such a form is partly chance, and can make similar precursors' binding differ by over 2 eV. The precursor's carbon has no sink in the model's main runs, so any that stays shuts the face, and limits the growth by assumption. A lack of deposition by the precursor alone, or a window's upper end, is therefore no sign that it's stable. In the other limit, if its carbon can also become graphite with no barrier, which may be too easy, the precursor alone first goes on depositing at 475 °C in rev-vdW-DF2. Only bare C atoms and chains become graphite, so any other fragments can jam the face, and delay that by over 100 K. Each functional takes free Co(iPr-amd)2 at its own lowest spin, with 1 unpaired electron in rev-vdW-DF2, but 3 in r²SCAN+rVV10 and 3 in RPBE. On the face they all began from rev-vdW-DF2's spin, so one that favours another may bind it too weakly, by up to several tenths of an eV.", "rev-vdW-DF2": 0.0, "r²SCAN+rVV10": 0.0, "optB88-vdW": 0.0, "RPBE": 0.0}, {"member": "Co(iPr-dad)2", "note": "The precursor's carbon has no sink in the model's main runs, so any that stays shuts the face, and limits the growth by assumption. A lack of deposition by the precursor alone, or a window's upper end, is therefore no sign that it's stable. In the other limit, if its carbon can also become graphite with no barrier, which may be too easy, the precursor alone first goes on depositing at 475 °C in rev-vdW-DF2. Only bare C atoms and chains become graphite, so any other fragments can jam the face, and delay that by over 100 K.", "rev-vdW-DF2": 0.0, "r²SCAN+rVV10": 0.0, "optB88-vdW": 0.0, "RPBE": 0.0}, {"member": "Co(tmeda)Cl2", "note": "The precursor's carbon has no sink in the model's main runs, so any that stays shuts the face, and limits the growth by assumption. A lack of deposition by the precursor alone, or a window's upper end, is therefore no sign that it's stable. In the other limit, if its carbon can also become graphite with no barrier, which may be too easy, the precursor alone first goes on depositing at 500 °C in rev-vdW-DF2. Only bare C atoms and chains become graphite, so any other fragments can jam the face, and delay that by over 100 K.", "rev-vdW-DF2": 0.0, "r²SCAN+rVV10": 0.0, "optB88-vdW": 0.0, "RPBE": 0.0}, {"member": "Co2(CO)8", "note": "Any metal from the precursor by itself grows at this compound face's rates, though it would soon cover the face, so such growth may be false. The precursor's carbon has no sink in the model's main runs, so any that stays shuts the face, and limits the growth by assumption. A lack of deposition by the precursor alone, or a window's upper end, is therefore no sign that it's stable. In the other limit, if its carbon can also become graphite with no barrier, which may be too easy, the precursor alone first goes on depositing at 75 °C in rev-vdW-DF2. Only bare C atoms and chains become graphite, so any other fragments can jam the face, and delay that by over 100 K.", "rev-vdW-DF2": 0.0, "r²SCAN+rVV10": 0.0, "optB88-vdW": 0.0, "RPBE": 0.0}, {"member": "CoCl2", "note": "For this halide the functionals may err downhill. rev-vdW-DF2's enthalpy of 1/2 [CoCl2]2(g) → Co(s) + Cl2(g) at 25 °C is 0.99 eV, 40% under ωB97M-V's 1.66 (which uses the metal's measured sublimation), and optB88-vdW's is near it. So their growth, above all by the precursor alone, may be false or begin too cold. Any metal from the precursor by itself grows at this compound face's rates, though it would soon cover the face, so such growth may be false. AlCl or AlCl3 leaves as fast as its vapour pressure in the model allows at 50 °C in rev-vdW-DF2; 75 °C in r²SCAN+rVV10; 50, 100 and 175 to 200 °C in optB88-vdW. That rate is an upper bound, and the pressure can be several powers of ten off, so any etching, onset or end of growth there is unsure. In rev-vdW-DF2 CoCl2's dose is over 10,000 times its vapour pressure at 50 to 225 °C, so it would probably just condense there. The model doesn't let it, so any growth there may be false. At 50 and 125 °C in optB88-vdW; 100 °C in RPBE the cycles don't settle, but swing, and their mean is given. Such swings need the model's uniform layer, and may not be real. In rev-vdW-DF2 at 100 to 400 °C a dose converts or removes nearly all of the main solid in the one layer within reach, so with a deeper reach it might go on.", "rev-vdW-DF2": 0.0, "r²SCAN+rVV10": 0.0, "optB88-vdW": 0.0, "RPBE": 0.0}, {"member": "CoCp(CO)2", "note": "The precursor's carbon has no sink in the model's main runs, so any that stays shuts the face, and limits the growth by assumption. A lack of deposition by the precursor alone, or a window's upper end, is therefore no sign that it's stable. In the other limit, if its carbon can also become graphite with no barrier, which may be too easy, the precursor alone first goes on depositing at 350 °C in rev-vdW-DF2. Only bare C atoms and chains become graphite, so any other fragments can jam the face, and delay that by over 100 K. At 375 °C in rev-vdW-DF2; 400 °C in optB88-vdW the cycles don't settle, but swing, and their mean is given. Such swings need the model's uniform layer, and may not be real.", "rev-vdW-DF2": 0.0, "r²SCAN+rVV10": 0.0, "optB88-vdW": 0.0, "RPBE": 0.0}, {"member": "CoCp2", "note": "The precursor's carbon has no sink in the model's main runs, so any that stays shuts the face, and limits the growth by assumption. A lack of deposition by the precursor alone, or a window's upper end, is therefore no sign that it's stable. In the other limit, if its carbon can also become graphite with no barrier, which may be too easy, the precursor alone first goes on depositing at 325 °C in rev-vdW-DF2. Only bare C atoms and chains become graphite, so any other fragments can jam the face, and delay that by over 100 K. At 400 °C in optB88-vdW the cycles don't settle, but swing, and their mean is given. Such swings need the model's uniform layer, and may not be real.", "rev-vdW-DF2": 0.0, "r²SCAN+rVV10": 0.0, "optB88-vdW": 0.0, "RPBE": 0.0}, {"member": "CoH(PF3)4", "note": "Any metal from the precursor by itself grows at this compound face's rates, though it would soon cover the face, so such growth may be false. AlF leaves as fast as its vapour pressure in the model allows at 275 °C in rev-vdW-DF2; 425 °C in r²SCAN+rVV10. That rate is an upper bound, and the pressure can be several powers of ten off, so any etching, onset or end of growth there is unsure.", "rev-vdW-DF2": 0.0, "r²SCAN+rVV10": 0.0, "optB88-vdW": 0.0, "RPBE": 0.0}], "agreement": {"margin": 25.0, "all methods but RPBE": {"on_each_member's_sign": {"agree": 0, "disagree": 0, "too_close_to_tell": 14}, "on_each_pair's_order": {"agree": 0, "disagree": 0, "too_close_to_tell": 91}}, "all methods": {"on_each_member's_sign": {"agree": 0, "disagree": 0, "too_close_to_tell": 14}, "on_each_pair's_order": {"agree": 0, "disagree": 0, "too_close_to_tell": 91}}, "r²SCAN+rVV10 against rev-vdW-DF2": {"on_each_member's_sign": {"agree": 0, "disagree": 0, "too_close_to_tell": 14}, "on_each_pair's_order": {"agree": 0, "disagree": 0, "too_close_to_tell": 91}, "mean_difference": 0.0, "mean_absolute_difference_as_percent_of_the_mean_size": null, "mean_absolute_difference_in_changes_between_members_as_percent_of_their_mean_size": null}, "optB88-vdW against rev-vdW-DF2": {"on_each_member's_sign": {"agree": 0, "disagree": 0, "too_close_to_tell": 14}, "on_each_pair's_order": {"agree": 0, "disagree": 0, "too_close_to_tell": 91}, "mean_difference": 0.0, "mean_absolute_difference_as_percent_of_the_mean_size": null, "mean_absolute_difference_in_changes_between_members_as_percent_of_their_mean_size": null}, "RPBE against rev-vdW-DF2": {"on_each_member's_sign": {"agree": 0, "disagree": 0, "too_close_to_tell": 14}, "on_each_pair's_order": {"agree": 0, "disagree": 0, "too_close_to_tell": 91}, "mean_difference": 0.0, "mean_absolute_difference_as_percent_of_the_mean_size": null, "mean_absolute_difference_in_changes_between_members_as_percent_of_their_mean_size": null}}}]}